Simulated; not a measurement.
{"property": "segregation of a dopant, solute or vacancy to a planar fault", "host": "AlN", "host_structure": "zinc-blende", "fault": "intrinsic stacking fault on (1 1 1)", "guest": "Sc on a site of Al, neutral", "series": ["Guests on sites of Al at the intrinsic stacking fault on (1 1 1) in zinc-blende AlN"], "definition": "A segregation energy is that of the cell with the guest at a site, less that with it at the reference, 12.9 Å from the fault's middle. A negative one means that the fault binds the guest. The record is for this charge alone, which needn't be the stable one.", "method": "r²SCAN in VASP 6.6.1, with plane waves and PAW, in a fixed periodic cell of 264 sites, in which the faults lie 28 Å apart and the guest 10.7 Å from its images. The learned potential PET-MAD, which knows no charge, relaxed 24 starts, with the guest or its neighbours pushed off each site. r²SCAN relaxed every atom, from each ideal site, shaken and without symmetry. It took the PAW files N, Al and Sc_sv, and our own optimiser moved the atoms. Any Bader charges are critic2's, on VASP's grid, and any moments are within the PAW spheres. The plane waves had a cutoff of 500 eV, with Gaussian smearing of 0.01 eV, and energies are taken to zero width. The k-mesh was 2×2×1, shifted off Γ. Each final structure was run with and without spin, unless it had closed shells and a gap of over 0.4 eV, and the lower state kept. HSE06 and PBEsol repeated the main sites as single points on r²SCAN's structures, at 500 and 500 eV. The structures were scaled by 1.002 for PBEsol, which brings the pure host to that functional's own volume. HSE06 began from r²SCAN's spin, at the one k-point (¼, ¼, ¼) and with a coarser grid for the orbitals, and its energies add r²SCAN's change from those to its own mesh and grid. There is no spin–orbit coupling, and no vibration or temperature. Neighbours are listed out to 2.31 Å, or to 1.22 times the nearest one's distance if that is more. The clean fault's and the perfect crystal's values are from smaller cells, with their own meshes and cutoffs.", "known_errors": "No segregation energy has been checked against a measurement. Wider or longer cells moved ten guests' energies by 0.003 eV (3%) on average, and at most by 0.019. A search with about three times the starts, and harder shakes, changed one of 32 cases drawn at random by over 0.01 eV: an interstitial H, by 0.08. None of those guests had a lone pair. Any checks and tests that are quoted were made in another program, our DFT code, on like cells. On 33 cases in semiconductors, the two programs' segregation energies differed on average by 0.005 eV (2%) in r²SCAN and 0.004 (2%) in HSE06, and at most by 0.04 of 1.5 eV.", "segregation_energy_on_the_site_nearest_the_fault's_middle_eV": {"r2SCAN": -0.055, "HSE06": -0.056, "PBEsol": -0.05}, "agreement": "The methods agree on the sign. They span 0.006, or 11% of their mean size.", "lowest_site_near_the_fault": {"height_ang": 2.81, "segregation_energy_eV": {"r2SCAN": -0.093, "HSE06": -0.092, "PBEsol": -0.083}}, "sites": [{"height_ang": 0.31, "segregation_energy_eV": {"r2SCAN": -0.055, "HSE06": -0.056, "PBEsol": -0.05}, "r2SCAN": {"without_the_guest": {"stacking": "hexagonal", "neighbours_ang": "4 N at 1.887"}, "neighbours_ang": "3 N at 2.042, 1 N at 2.053", "move_off_the_site_ang": 0.04, "bader_charge_e": 1.9, "gap_on_a_mesh_that_misses_the_band_edges_eV": 4.22}}, {"height_ang": -2.19, "segregation_energy_eV": {"r2SCAN": 0.024, "HSE06": 0.018, "PBEsol": 0.017}, "r2SCAN": {"without_the_guest": {"stacking": "hexagonal", "neighbours_ang": "1 N at 1.884, 3 N at 1.890"}, "neighbours_ang": "4 N at 2.044", "move_off_the_site_ang": 0.0, "bader_charge_e": 1.8, "gap_on_a_mesh_that_misses_the_band_edges_eV": 4.2}}, {"height_ang": 2.81, "segregation_energy_eV": {"r2SCAN": -0.093, "HSE06": -0.092, "PBEsol": -0.083}, "r2SCAN": {"without_the_guest": {"stacking": "cubic", "neighbours_ang": "3 N at 1.887, 1 N at 1.895"}, "neighbours_ang": "3 N at 2.042, 1 N at 2.066", "move_off_the_site_ang": 0.04, "bader_charge_e": 1.9, "gap_on_a_mesh_that_misses_the_band_edges_eV": 4.22}}, {"height_ang": -4.71, "segregation_energy_eV": {"r2SCAN": -0.012}, "r2SCAN": {"without_the_guest": {"stacking": "cubic", "neighbours_ang": "4 N at 1.891"}, "neighbours_ang": "3 N at 2.044, 1 N at 2.055", "move_off_the_site_ang": 0.01, "bader_charge_e": 1.8, "gap_on_a_mesh_that_misses_the_band_edges_eV": 4.16}}, {"height_ang": -12.28, "segregation_energy_eV": {"r2SCAN": 0.001}, "r2SCAN": {"without_the_guest": {"stacking": "cubic", "neighbours_ang": "4 N at 1.891"}, "neighbours_ang": "3 N at 2.044, 1 N at 2.053", "move_off_the_site_ang": 0.0, "bader_charge_e": 1.8, "gap_on_a_mesh_that_misses_the_band_edges_eV": 4.16}}, {"height_ang": 12.9, "role": "the reference", "stands_at_eV": 0.0, "r2SCAN": {"without_the_guest": {"stacking": "cubic", "neighbours_ang": "4 N at 1.891"}, "neighbours_ang": "3 N at 2.044, 1 N at 2.052", "move_off_the_site_ang": 0.0, "bader_charge_e": 1.8, "gap_on_a_mesh_that_misses_the_band_edges_eV": 4.17}}], "change_in_the_fault's_energy_for_each_percent_of_those_sites_mJ_per_m2": {"about": "It's an estimate for dilute guests spread at random, with no segregation. One part sums the energies on the 4 atomic planes of Al nearest the fault, and is uncertain by about 0.4, from the reference alone. The other is from the fault's own stress, as each per cent changes the lattice by +0.123%, taken as alike along all axes.", "r2SCAN": -5.1, "its_parts": {"from_the_sites": -2.7, "from_the_lattice": -2.4}}, "relaxation_volume_at_the_reference_from_the_cell's_pressure_r2SCAN_ang3": 7.7, "clean_fault_r2SCAN": {"energy_mJ_per_m2": -166, "expansion_along_the_normal_ang": -0.045, "volume_for_each_site_ang3": 10.4}, "perfect_crystal_r2SCAN": {"space_group": "F-43m (216)", "unstrained_cell_to_which_the_indices_refer": {"a_ang": 4.368, "b_ang": 4.368, "c_ang": 4.368, "alpha": 90.0, "beta": 90.0, "gamma": 90.0}, "bulk_modulus_at_fixed_shape_and_sites_GPa": 212, "unstrained_gap_on_its_own_denser_mesh_eV": 3.94}, "structures_r2SCAN": {"about": "The atoms are those nearest the guest, in Å from it, with z along the fault's normal.", "cell_ang": [[9.265, -5.349, 0.0], [0.0, 10.698, 0.0], [0.0, 0.0, 27.693]], "at_a_height_of_0.31_ang": ["Sc 0.000 0.000 0.000", "N -1.683 -0.972 -0.628", "N 0.000 1.943 -0.629", "N 1.683 -0.972 -0.628", "N 0.001 0.001 2.053", "N 0.000 0.000 -3.047", "Al -0.001 1.822 -2.486", "Al 1.578 -0.912 -2.486", "Al -1.579 -0.912 -2.486", "Al 1.555 2.716 0.043", "Al 3.130 -0.011 0.042", "Al -1.574 -2.705 0.042", "Al 1.575 -2.705 0.042", "Al -3.130 -0.011 0.043", "Al -1.555 2.716 0.043", "Al -1.556 -0.898 2.582", "Al 1.557 -0.898 2.582", "Al 0.001 1.798 2.582"], "at_the_reference": ["Sc 0.000 0.000 0.000", "N 1.668 0.963 -0.683", "N 0.000 -1.926 -0.683", "N -1.668 0.963 -0.683", "N 0.000 0.000 2.052", "Al 1.570 2.703 -0.005", "Al 3.127 0.008 -0.005", "Al -1.556 -2.712 -0.005", "Al 1.556 -2.712 -0.005", "Al -3.127 0.008 -0.006", "Al -1.571 2.703 -0.005", "Al -1.560 -0.901 2.564", "Al 1.559 -0.901 2.564", "Al 0.000 1.801 2.564", "Al 1.571 0.907 -2.557", "Al 0.000 -1.814 -2.557", "Al -1.571 0.907 -2.557"]}, "run_times": ["r²SCAN relaxation of the perfect crystal, in VASP (2 atoms): 113 s on 16 vCPUs (Intel Xeon).", "r²SCAN relaxation of a fault, with single points of it and of the perfect crystal, in VASP (22 atoms): 637 s on 32 vCPUs (AMD EPYC).", "a search of a guest's sites and forms on the learned potential PET-MAD (264 atoms): 200 s on 16 vCPUs (AMD EPYC).", "r²SCAN runs of the wide cell without a guest, in VASP, 2 runs (264 atoms): 1,548 to 8,122 s each on 32 vCPUs (AMD EPYC).", "r²SCAN relaxation and single point of a guest at one site, in VASP, 6 runs (264 atoms): 3,363 to 7,638 s each on 32 vCPUs (AMD EPYC, Intel Xeon).", "HSE06 single points on r²SCAN's structures, in VASP, 4 runs (264 atoms): 3,162 to 5,105 s each on 32 vCPUs (AMD EPYC).", "PBEsol search for the perfect crystal's volume, in VASP (2 atoms): 26 s on 16 vCPUs (AMD EPYC).", "PBEsol single points on r²SCAN's structures, in VASP, 4 runs (264 atoms): 440 to 697 s each on 32 vCPUs (AMD EPYC, Intel Xeon)."]}